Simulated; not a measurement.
{"material": "Pm-3n Nb₃Pt(110) on F-43m ZnS(110)", "family": "metals on semiconductors and insulators", "design": {"substrate": "ZnS", "film": "Nb3Pt", "fit": 1}, "method": "One abrupt interface between two stoichiometric slabs in vacuum, at 0 K, with the film strained to the substrate. Each crystal was relaxed beforehand in r²SCAN+rVV10 in VASP. The learned potential PET-MAD ranked its faces and endings, and with D3 chose the arrangement, and but for a ferromagnet set the film's thinning and inner displacements and each slab's far face, which DFT holds as they are. r²SCAN+rVV10 in our DFT code (PAW, 480 eV, dipole correction) relaxed up to 6 Å on each side of the interface, and the same atoms of each slab alone, for up to three pairs of endings. The values are those of the pair with the highest work of separation less what its two cuts cost in the potential. Band edges are those of the unstrained bulk crystals in HSE06, plus any spin–orbit shift from r²SCAN in VASP, lined up by the atoms' potentials in each slab's middle, and followed to the interface along any field there.", "check_against_measurements": {"summary": "The barriers were compared with published measurements on 249 pairs, whatever face was measured and with a pair's two barriers related by its measured gap, and were 0.45 eV off for electrons and 0.53 for holes (root mean square), with the largest misses on wide gaps. Their differences between two substrates under one metal beat predicting none, though for electrons only narrowly without the gaps of over 5 eV, but those between two metals on one substrate didn't: they were 0.44 eV off against 0.38, though 70% of those measured at 0.2 eV or more had the right sign. The works were compared with those of 62 pairs, mostly from liquid drops on ceramics or glass and then raised by 28% (the median by which the solid metals' calculated surface energies exceed their liquids' measured surface tensions), and were 0.76 J/m² too high on average, most of all on nitrides, SiC and diamond, and their differences were worse than predicting none (1.04 against 0.54 J/m²). The dipole is unchecked. Where two metals' barriers were calculated to differ by 0.65 eV or more, the measured difference was typically a third of that, so a ranking of metals is the calculation's, and may not hold in real contacts. The 25 electron barriers that were calculated at 0.6 eV or less, with 1.5 eV or more for holes, were 0.5 eV too low on average. About a fifth of the library was added after this comparison: most of its magnets, ordered alloys and semimetals, every crystal of over 24 atoms, and those with Pr, Nd or a noble gas. Eleven electron barriers with those metals, seven of them Cr's, were then 0.77 eV off, or 0.43 without Cr on BN, which was 2.2 eV too low. Three more were stopped unfinished.", "properties": {"electron barrier": {"bar": "missed, with an error in a change of substrate of 0.63 eV, against a bar of 0.40 and 1.31 for predicting no change", "least_change_taken_as_resolved": "0.65 eV"}, "hole barrier": {"bar": "missed, with an error in a change of substrate of 0.80 eV, against a bar of 0.40 and 1.71 for predicting no change", "least_change_taken_as_resolved": "0.8 eV"}}, "failed": {"a barrier's change between two metals on one substrate": "an error of 0.44 eV, against a bar of 0.40 and 0.38 for predicting no change", "work of separation": "an error in a change of 1.04 J/m², against a bar of 0.45 and 0.54 for predicting no change"}}, "known_limit": "Against measurements of liquid metals on crystals with a gap, this method's works of separation did worse than predicting no change. They are those of ideal, clean faces, and can be many times the measured ones, above all on diamond, SiC and nitrides. Where a line on other endings gives only their values, their warnings weren't printed. Such an ending may have a field, charge in its bands, next to no gap or rearranged atoms, as about half of those in a test of junctions did. Our DFT code often warns that a k-mesh, which is shifted off Γ, lacks the crystal's symmetry. For 107 bulk crystals with that warning, the HSE06 gaps were within 0.1 eV of VASP's. Its effect on the slabs is untested.", "warnings": ["Nothing tests whether the two crystals would react, or whether this interface could be grown. Other faces, endings or oxygen contents can give very different values."], "caution": "Some of these results are doubtful; see the notes after them.", "substrate": {"formula": "ZnS", "space_group": "F-43m", "lattice_lengths_A": [5.37, 5.37, 5.37], "face": "(110)", "cells_in_the_ending": 1, "outer_planes_before_relaxing": "ZnS, ZnS at 1.9 Å", "hse06_gap_eV": 3.4, "spin_orbit_coupling_included": true, "bare_ionisation_energy_eV": 6.79, "bare_electron_affinity_eV": 3.39}, "film": {"formula": "Nb3Pt", "space_group": "Pm-3n", "lattice_lengths_A": [5.159, 5.159, 5.159], "face": "(110)", "cells_in_the_ending": 1, "outer_planes_before_relaxing": "Nb₂, Nb₂ at 0.9 Å, Pt₂ at 1.8 Å, Nb₂ at 2.7 Å", "bare_work_function_eV": 4.01}, "fit": "1 cell of Nb₃Pt(110) on 2 of ZnS(110), with [001] along [001], in 40.8 Å² and 72 atoms; the film is strained by +4.1% and +4.1% in the plane and −4.1% along its normal", "values": {"electron_barrier_eV": 1.39, "hole_barrier_eV": 2.01, "work_of_separation_J_per_m2": 2.26, "shortest_distance_across_A": 2.4, "interface_dipole_eV": -0.77}, "standard_errors": {}, "definitions": {"electron_barrier_eV": "The substrate's conduction edge less the Fermi level.", "hole_barrier_eV": "The Fermi level less the substrate's valence edge.", "work_of_separation_J_per_m2": "The energy to part the interface into two relaxed slabs, with the film still strained.", "shortest_distance_across_A": "The shortest distance between an atom of the substrate and one of the film.", "interface_dipole_eV": "How far joining raises the film's levels against the substrate's, from where a common vacuum level puts them."}, "search": ["the learned potential PET-MAD, with D3's dispersion, relaxed 30 placings of 3 pairs of endings, and has a work of separation of 2.36 J/m² for this one", "ZnS ends, before relaxing and in one cell of its face, in ZnS, ZnS at 1.9 Å", "Nb₃Pt ends, before relaxing and in one cell of its face, in Nb₂, Nb₂ at 0.9 Å, Pt₂ at 1.8 Å, Nb₂ at 2.7 Å"], "other_endings": ["in the same DFT with Nb₃Pt ending in Nb₂, Pt₂ at 0.9 Å, Nb₂ at 1.8 Å, Nb₂ at 2.7 Å, which ranks 0.17 J/m² behind: electron barrier 1.29 eV, hole barrier 2.11 eV, dipole −0.68 eV and work of separation 2.09 J/m²", "in the same DFT with Nb₃Pt ending in Pt₂, Nb₂ at 0.9 Å, Nb₂ at 1.8 Å, Nb₂ at 2.7 Å, which ranks 0.26 J/m² behind: electron barrier 1.31 eV, hole barrier 2.10 eV, dipole +0.00 eV and work of separation 2.15 J/m²"], "bonding": "shortest distance across 2.40 Å (Nb–S, the film's atom first); contacts within 1.17 times their covalent radii and 0.7 Å of both atoms' shortest: Nb–S 9.8 per nm² at 2.40–2.59 Å, Nb–Zn 14.7 per nm² at 2.71–3.01 Å, Pt–Zn 2.5 per nm² at 2.72 Å", "structure": {"cell_A": [[0.0, 5.37, 0.0], [-7.595, 0.0, 0.0], [0.0, 0.0, 44.8]], "symbols": "Zn S Zn S Zn S Zn S Zn S Zn S Zn S Zn S Zn S Zn S Zn S Zn S Zn S Zn S Zn S Zn S Zn S Zn S Zn S Zn S Nb Nb Pt Pt Nb Nb Nb Nb Nb Nb Pt Pt Nb Nb Nb Nb Nb Nb Pt Pt Nb Nb Nb Nb Nb Nb Pt Pt Nb Nb Nb Nb", "substrate_atoms": 40, "positions_from_the_learned_potential_A": [[-1.9, 3.07, 7.2], [-0.0, 4.12, 6.64], [-3.8, 5.37, 8.58], [-1.9, 1.34, 8.68], [-1.9, 2.7, 10.59], [-3.8, 4.05, 10.54], [-0.0, 5.37, 12.46], [-1.9, 1.34, 12.46], [-1.9, 2.69, 14.36], [-0.0, 4.03, 14.36], [-3.8, 0.0, 16.25], [-1.9, 1.34, 16.25], [-1.9, 2.69, 18.15], [-3.8, 4.03, 18.15], [-3.78, 0.01, 20.02], [-1.89, 1.35, 20.03], [-1.95, 2.75, 21.89], [-3.85, 4.08, 21.91], [-4.19, 5.23, 24.03], [-2.01, 1.05, 23.53], [-5.7, 3.07, 7.2], [-3.8, 4.12, 6.64], [-7.59, 5.37, 8.58], [-5.7, 1.34, 8.68], [-5.7, 2.7, 10.59], [-7.59, 4.05, 10.54], [-3.8, 5.37, 12.46], [-5.7, 1.34, 12.46], [-5.7, 2.69, 14.36], [-3.8, 4.03, 14.36], [0.0, 0.0, 16.25], [-5.7, 1.34, 16.25], [-5.7, 2.69, 18.15], [0.0, 4.03, 18.15], [-0.02, 5.34, 20.1], [-5.71, 1.29, 20.04], [-5.68, 2.72, 21.81], [-7.59, 3.99, 22.03], [-6.86, 4.03, 24.39], [-5.43, 2.03, 24.14], [-5.73, 3.27, 38.16], [-5.08, 0.57, 38.16], [-7.48, 0.78, 37.29], [-3.34, 3.48, 37.3], [-0.61, 3.49, 36.76], [-2.63, 0.81, 36.75], [-5.44, 2.16, 35.65], [-5.39, 4.84, 35.65], [-2.47, 3.49, 34.86], [-0.75, 0.81, 34.86], [-3.49, 0.82, 34.02], [-7.33, 3.5, 34.01], [-4.46, 3.51, 33.12], [-6.36, 0.83, 33.12], [-1.61, 2.17, 32.24], [-1.62, 4.86, 32.24], [-6.36, 3.51, 31.37], [-4.45, 0.82, 31.36], [-7.31, 0.82, 30.49], [-3.51, 3.51, 30.49], [-0.64, 3.51, 29.61], [-2.54, 0.83, 29.63], [-5.44, 2.17, 28.71], [-5.42, 4.85, 28.77], [-2.61, 3.53, 27.93], [-0.63, 0.8, 27.86], [-3.57, 0.83, 27.04], [-7.31, 3.51, 26.99], [-4.56, 3.48, 26.07], [-6.17, 0.69, 26.08], [-1.65, 2.28, 25.57], [-1.73, 4.93, 25.46]], "relaxed_positions_A": [[-1.9, 3.07, 7.2], [-0.0, 4.12, 6.64], [-3.8, 5.37, 8.58], [-1.9, 1.34, 8.68], [-1.9, 2.7, 10.59], [-3.8, 4.05, 10.54], [0.0, 5.37, 12.46], [-1.9, 1.34, 12.46], [-1.9, 2.69, 14.36], [0.0, 4.03, 14.36], [-3.8, 0.0, 16.25], [-1.9, 1.34, 16.25], [-1.9, 2.69, 18.15], [-3.8, 4.03, 18.15], [-3.77, 0.02, 20.02], [-1.88, 1.35, 20.02], [-1.93, 2.77, 21.88], [-3.83, 4.09, 21.92], [-4.18, 5.25, 24.04], [-1.91, 1.03, 23.49], [-5.7, 3.07, 7.2], [-3.8, 4.12, 6.64], [-7.59, 5.37, 8.58], [-5.7, 1.34, 8.68], [-5.7, 2.7, 10.59], [-7.59, 4.05, 10.54], [-3.8, 5.37, 12.46], [-5.7, 1.34, 12.46], [-5.7, 2.69, 14.36], [-3.8, 4.03, 14.36], [0.0, 0.0, 16.25], [-5.7, 1.34, 16.25], [-5.7, 2.69, 18.15], [0.0, 4.03, 18.15], [-0.01, 5.34, 20.11], [-5.7, 1.3, 20.04], [-5.66, 2.71, 21.82], [-7.56, 3.99, 22.05], [-6.84, 4.03, 24.41], [-5.42, 2.02, 24.15], [-5.74, 3.28, 38.22], [-5.09, 0.58, 38.22], [-7.49, 0.79, 37.35], [-3.35, 3.49, 37.35], [-0.62, 3.5, 36.82], [-2.64, 0.82, 36.81], [-5.45, 2.17, 35.71], [-5.4, 4.86, 35.71], [-2.48, 3.51, 34.92], [-0.76, 0.82, 34.92], [-3.5, 0.83, 34.08], [-7.35, 3.51, 34.07], [-4.47, 3.52, 33.18], [-6.38, 0.84, 33.18], [-1.62, 2.18, 32.3], [-1.63, 4.87, 32.3], [-6.37, 3.52, 31.43], [-4.47, 0.84, 31.42], [-7.32, 0.83, 30.55], [-3.52, 3.52, 30.55], [-0.69, 3.54, 29.66], [-2.51, 0.84, 29.7], [-5.46, 2.17, 28.76], [-5.44, 4.86, 28.78], [-2.67, 3.52, 27.96], [-0.59, 0.8, 27.86], [-3.51, 0.83, 27.12], [-7.41, 3.48, 27.02], [-4.54, 3.5, 26.07], [-6.19, 0.68, 26.12], [-1.8, 2.28, 25.54], [-1.74, 4.93, 25.49]], "largest_force_eV_per_A": 0.067}, "notes_on_the_results": {"warnings": ["The interface has rearranged, moving an atom of Zn in ZnS by 1.6 Å. The work includes that, and another search could end elsewhere."]}, "run_times": ["structure search with the learned potential PET-MAD and D3 (72 atoms): 183 s on 16 vCPUs (AMD EPYC).", "r²SCAN+rVV10 potentials and edges of a bulk crystal in our DFT code (2 atoms): 4 s on 16 vCPUs (AMD EPYC).", "HSE06 band edges of a bulk crystal in our DFT code (2 atoms): 9 s on 16 vCPUs (Intel Xeon).", "r²SCAN+rVV10 relaxation of a slab in our DFT code, 7 runs (32 to 72 atoms): 34 to 174 s each on 16 vCPUs (AMD EPYC, Intel Xeon).", "r²SCAN+rVV10 single point of a slab in our DFT code, 7 runs (32 to 72 atoms): 23 to 241 s each on 16 vCPUs (AMD EPYC, Intel Xeon)."]}